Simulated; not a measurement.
{"series": "Adsorption of oxidants on α-cristobalite SiO₂(101) with 4.9 Si–CH₃ per nm²", "what_changes": "the oxidant", "about": "These values are gathered from the members' own records, and the series may have further members that aren't given here. A pair of members is compared in the methods that have both. The methods disagree on it if two put it in opposite orders, each by more than any stated margin, and it's otherwise too close to tell if one is within that margin. Signs are counted likewise. A percentage is null where the mean size is within the margin. Agreement between methods doesn't show that they're right.", "quantities": [{"quantity": "adsorption energy, in eV", "methods_and_checks": ["Plane-wave PAW DFT, with one adsorbate in a periodic slab's cell. A learned potential proposed the poses, r²SCAN+rVV10 relaxed the best, and the other functionals took its lowest structure, which they relaxed again on metals and left as it was elsewhere, so another form may be lower in them. Each value is for the lowest structure found in which the adsorbate stays whole, counted from the clean slab and the free adsorbate, and is negative for binding. A member that reacted in every start, or in effect in its lowest structure, is missing. Reactions weren't searched for and no barrier was calculated, so a member with no remark on a lower product may be only metastable too. Members can also differ in their cell, as each one's coverage shows, and unlike surfaces in their slab's thickness and in how fully they're ended."], "members": [{"member": "H2O", "note": "0.6 per nm²; hydrogen-bonded; its class is unchecked against measurements", "r²SCAN+rVV10": -0.4, "rev-vdW-DF2": -0.31, "RPBE-D3": -0.34, "HSE06-D3": -0.33, "ωB97M-V": -0.37}, {"member": "H2O2", "note": "0.6 per nm²; hydrogen-bonded; its class is unchecked against measurements", "r²SCAN+rVV10": -0.49, "rev-vdW-DF2": -0.4, "RPBE-D3": -0.4, "HSE06-D3": -0.39, "ωB97M-V": -0.46}, {"member": "O2", "note": "0.6 per nm²; no bond to the surface; the search also met a lower product of a reaction, at -1.64 eV in r²SCAN+rVV10; its class is unchecked against measurements", "r²SCAN+rVV10": -0.13, "rev-vdW-DF2": -0.08, "RPBE-D3": -0.09, "HSE06-D3": -0.07, "ωB97M-V": -0.12}, {"member": "O3", "note": "0.6 per nm²; no bond to the surface; the search also met a lower product of a reaction, at -2.92 eV in r²SCAN+rVV10; its class is unchecked against measurements", "r²SCAN+rVV10": -0.24, "rev-vdW-DF2": -0.16, "RPBE-D3": -0.13, "HSE06-D3": -0.11, "ωB97M-V": -0.2}, {"member": "N2O", "note": "0.6 per nm²; no bond to the surface; the search also met a lower product of a reaction, at -0.54 eV in r²SCAN+rVV10; its class is unchecked against measurements", "r²SCAN+rVV10": -0.24, "rev-vdW-DF2": -0.19, "RPBE-D3": -0.22, "HSE06-D3": -0.21, "ωB97M-V": -0.25}, {"member": "CO2", "note": "0.6 per nm²; no bond to the surface; the search also met a lower product of a reaction, at -0.89 eV in r²SCAN+rVV10; its class is unchecked against measurements", "r²SCAN+rVV10": -0.25, "rev-vdW-DF2": -0.19, "RPBE-D3": -0.23, "HSE06-D3": -0.22, "ωB97M-V": -0.25}], "agreement": {"margin": 0.05, "all methods": {"on_each_member's_sign": {"agree": 6, "disagree": 0}, "on_each_pair's_order": {"agree": 11, "disagree": 0, "too_close_to_tell": 4}}, "rev-vdW-DF2 against r²SCAN+rVV10": {"on_each_member's_sign": {"agree": 6, "disagree": 0}, "on_each_pair's_order": {"agree": 12, "disagree": 0, "too_close_to_tell": 3}, "mean_difference": 0.07, "mean_absolute_difference_as_percent_of_the_mean_size": 24.0, "mean_absolute_difference_in_changes_between_members_as_percent_of_their_mean_size": 14.8}, "RPBE-D3 against r²SCAN+rVV10": {"on_each_member's_sign": {"agree": 6, "disagree": 0}, "on_each_pair's_order": {"agree": 11, "disagree": 0, "too_close_to_tell": 4}, "mean_difference": 0.0567, "mean_absolute_difference_as_percent_of_the_mean_size": 19.4, "mean_absolute_difference_in_changes_between_members_as_percent_of_their_mean_size": 29.7}, "HSE06-D3 against r²SCAN+rVV10": {"on_each_member's_sign": {"agree": 6, "disagree": 0}, "on_each_pair's_order": {"agree": 11, "disagree": 0, "too_close_to_tell": 4}, "mean_difference": 0.07, "mean_absolute_difference_as_percent_of_the_mean_size": 24.0, "mean_absolute_difference_in_changes_between_members_as_percent_of_their_mean_size": 31.4}, "ωB97M-V against r²SCAN+rVV10": {"on_each_member's_sign": {"agree": 6, "disagree": 0}, "on_each_pair's_order": {"agree": 12, "disagree": 0, "too_close_to_tell": 3}, "mean_difference": 0.0167, "mean_absolute_difference_as_percent_of_the_mean_size": 6.9, "mean_absolute_difference_in_changes_between_members_as_percent_of_their_mean_size": 15.7}}}]}